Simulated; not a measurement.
{"property": "wetting of a surface by a metal: the energies of its first pseudomorphic layers", "metal": "Ti", "substrate": "Hf(0001)", "series": ["Whole layers on Hf(0001), by the metal", "Whole layers of Ti, by the substrate"], "slab": "The slab was cut from the bulk crystal, and its lowest 2 atoms are held. Its cell has 8 atoms.", "method": "Plane-wave PAW DFT, with a dipole correction, a 15×15 k-mesh and 0.15 eV of Gaussian smearing, from which the energies are extrapolated to none. r²SCAN+rVV10 (cutoff 450 eV) chose the structures. PBEsol (420 eV), rev-vdW-DF2 (420 eV) and RPBE (420 eV) relaxed those again wherever they give a value, with no wider search. Each of these has its own lattice constant, with r²SCAN+rVV10's c/a. In the DFT code each final energy had a search for lower electronic states with collinear spins, which doesn't try every magnetic order. There is no spin–orbit, zero-point or thermal term, and no vibrations were calculated. The free atom is in each method's lowest state, which needn't be the real atom's.", "search": "Each layer has one atom in the face's smallest cell. It was relaxed from each deep hollow of the best stack so far. Each method then relaxed the best again from a shifted start with no symmetry, while the other places may be saddles. The buried layer began as the first, with its atom and the substrate's top one swapped. The face's smallest cell allows nothing with a longer period, such as a slightly denser or looser layer, a dislocation, a ripple, or an alloy or antiferromagnetic order within a layer, any of which could lie lower. The clean face is unreconstructed too, which favours wetting where the real one reconstructs.", "definitions": "A layer's energy is the best stack's with it less the best without it, for each atom, over the unstrained bulk metal. If the first is negative, a whole layer is lower than large islands on this bare surface, so the metal wets it in equilibrium. If it's positive, this pseudomorphic layer alone doesn't wet.", "known_errors": "This method missed our own mark against measurements. In r²SCAN+rVV10 the first layer's sign gave the observed growth in 29 of 35 pairs, and wrongly said 'wets' in 1 and 'does not wet' in 5, while guessing that metals alone are wetted gets 29. Most of the latter misses are cobalt's. Real growth needn't be in equilibrium, and no nitride or carbide was among those pairs. On twelve of their own faces, metals' layers, which should be zero, were within 0.04 eV of it (about 1% of their cohesive energies). The smallest cell can hold a layer that isn't stable. Growing a stack layer by layer can miss a lower one. ", "doubts": ["Some of these results are doubtful; see the notes after them."], "layers'_energies_over_the_bulk_metal_eV": {"layer 1": {"r²SCAN+rVV10": 0.08, "PBEsol": 0.2, "rev-vdW-DF2": 0.2, "RPBE": 0.14}, "layer 2": {"r²SCAN+rVV10": 0.12, "PBEsol": 0.1, "rev-vdW-DF2": 0.1, "RPBE": 0.12}, "layer 3": {"r²SCAN+rVV10": 0.16, "PBEsol": 0.15, "rev-vdW-DF2": 0.15, "RPBE": 0.15}}, "agreement_on_the_sign": {"layer 1": "all 4 methods agree", "layer 2": "all 4 methods agree", "layer 3": "all 4 methods agree"}, "first_layer's_change_of_the_surface_energy_J_per_m2": {"r²SCAN+rVV10": 0.15, "PBEsol": 0.38, "rev-vdW-DF2": 0.37, "RPBE": 0.25}, "first_layer's_binding_against_free_atoms_eV": {"r²SCAN+rVV10": 4.79, "PBEsol": 5.62, "rev-vdW-DF2": 5.18, "RPBE": 4.67}, "first_layer_buried_under_the_substrate's_top_layer_over_lying_on_it_eV": {"r²SCAN+rVV10": 0.05, "PBEsol": -0.1, "rev-vdW-DF2": -0.1, "RPBE": -0.03}, "free_atom's_unpaired_electrons": {"r²SCAN+rVV10": 4.0, "PBEsol": 4.0, "rev-vdW-DF2": 3.5, "RPBE": 3.7}, "bulk_metal_cohesive_energy_eV": {"r²SCAN+rVV10": 4.87, "PBEsol": 5.82, "rev-vdW-DF2": 5.38, "RPBE": 4.81}, "in_r²SCAN+rVV10": {"surface_cell_ang": [[3.186, 0.0], [1.593, 2.759]], "bulk_metal": "hcp, with a = 2.928 Å and c = 4.625 Å", "principal_strains_of_the_layers_percent": {"against its own hcp (0001)": [8.8, 8.8]}, "clean_slab": {"work_function_eV": 4.35}, "with 1 layer": {"neighbours_beneath_from_the_first_layer_up": ["3 Hf at 2.90 Å, and straight above Hf at a depth of 4.84 Å"], "top_layer's_other_places_over_this_one_eV": {"3 Hf at 2.92 Å": 0.05}, "Hirshfeld_moments_from_the_first_layer_up_muB": [1.3], "top_layer's_d_band_centre_within_-10_to_8_eV_of_the_Fermi_level_eV": 1.04, "work_function_eV": 3.9, "atoms_ang": ["Hf 0.000 0.000 2.000", "Hf 3.186 1.840 4.513", "Hf 0.000 0.000 7.074", "Hf 3.186 1.840 9.573", "Hf 0.000 0.000 12.088", "Hf 3.186 1.840 14.612", "Hf 0.000 0.000 17.094", "Hf 3.186 1.840 19.686", "Ti 4.780 2.759 21.932"]}, "with 2 layers": {"neighbours_beneath_from_the_first_layer_up": ["3 Hf at 3.03 Å, and straight above Hf at a depth of 4.89 Å", "3 Ti at 2.77 Å, and straight above Hf at a depth of 4.48 Å"], "top_layer's_other_places_over_this_one_eV": {"3 Ti at 2.81 Å": 0.1}, "Hirshfeld_moments_from_the_first_layer_up_muB": [-0.16, 1.36], "top_layer's_d_band_centre_within_-10_to_8_eV_of_the_Fermi_level_eV": 1.04, "work_function_eV": 3.84, "atoms_ang": ["Hf 0.000 0.000 2.000", "Hf 3.186 1.840 4.513", "Hf 0.000 0.000 7.076", "Hf 3.186 1.840 9.573", "Hf 0.000 0.000 12.093", "Hf 3.186 1.839 14.601", "Hf 0.000 -0.001 17.124", "Hf 3.186 1.838 19.613", "Ti 4.779 2.758 22.016", "Ti 7.966 4.598 24.091"]}, "with 3 layers": {"neighbours_beneath_from_the_first_layer_up": ["3 Hf at 2.96 Å, and straight above Hf at a depth of 4.85 Å", "3 Ti at 2.87 Å, and straight above Hf at a depth of 4.52 Å", "3 Ti at 2.77 Å, and straight above Ti at a depth of 4.27 Å"], "top_layer's_other_places_over_this_one_eV": {"3 Ti at 2.81 Å": 0.11}, "Hirshfeld_moments_from_the_first_layer_up_muB": [0.08, -0.02, 1.31], "top_layer's_d_band_centre_within_-10_to_8_eV_of_the_Fermi_level_eV": 1.06, "work_function_eV": 3.84, "atoms_ang": ["Hf 0.000 0.000 2.000", "Hf 3.186 1.840 4.513", "Hf 0.001 0.000 7.075", "Hf 3.187 1.840 9.573", "Hf 0.002 0.001 12.092", "Hf 3.189 1.841 14.605", "Hf 0.003 0.001 17.111", "Hf 3.190 1.841 19.644", "Ti 4.784 2.761 21.961", "Ti 7.970 4.600 24.164", "Ti 9.563 5.520 26.229"]}, "with the buried layer": {"top_atoms_ang": ["Hf 3.183 1.838 14.603", "Hf -0.004 -0.002 17.102", "Ti 3.182 1.837 19.498", "Hf 4.775 2.757 21.714"]}}, "notes_on_the_results": {"doubts": ["The clean slab is magnetic in r²SCAN+rVV10 and RPBE, which may be an artefact, and the energies there include whatever of that magnetism the metal quenches."]}, "run_times": ["r²SCAN+rVV10 relaxation of a bulk metal in the DFT code, 2 runs (2 atoms): 12 to 16 s each on 8 vCPUs (AMD EPYC).", "r²SCAN+rVV10 relaxation of a clean slab (8 atoms): 300 s on 16 vCPUs (AMD EPYC).", "r²SCAN+rVV10 relaxation of whole layers, with the search for lower states, in the DFT code, 8 runs (9 to 11 atoms): 403 to 1,056 s each on 8 vCPUs (AMD EPYC).", "r²SCAN+rVV10 relaxation of whole layers from a shifted start, with no symmetry, in the DFT code, 4 runs (9 to 11 atoms): 189 to 481 s each on 8 vCPUs (AMD EPYC).", "PBEsol relaxation of a bulk metal in the DFT code, 2 runs (2 atoms): 9 to 10 s each on 8 vCPUs (AMD EPYC).", "PBEsol relaxation of a clean slab (8 atoms): 28 s on 16 vCPUs (AMD EPYC).", "PBEsol relaxation of whole layers, with the search for lower states, in the DFT code, 4 runs (9 to 11 atoms): 251 to 595 s each on 8 vCPUs (AMD EPYC).", "PBEsol relaxation of whole layers from a shifted start, with no symmetry, in the DFT code, 4 runs (9 to 11 atoms): 61 to 348 s each on 8 vCPUs (AMD EPYC, Intel Xeon).", "rev-vdW-DF2 relaxation of a bulk metal in the DFT code, 2 runs (2 atoms): 9 to 12 s each on 8 vCPUs (AMD EPYC).", "rev-vdW-DF2 relaxation of a clean slab (8 atoms): 25 s on 16 vCPUs (AMD EPYC).", "rev-vdW-DF2 relaxation of whole layers, with the search for lower states, in the DFT code, 4 runs (9 to 11 atoms): 236 to 565 s each on 8 vCPUs (AMD EPYC).", "rev-vdW-DF2 relaxation of whole layers from a shifted start, with no symmetry, in the DFT code, 4 runs (9 to 11 atoms): 71 to 297 s each on 8 vCPUs (AMD EPYC).", "RPBE relaxation of a bulk metal in the DFT code, 2 runs (2 atoms): 9 to 22 s each on 8 vCPUs (AMD EPYC).", "RPBE relaxation of a clean slab (8 atoms): 32 s on 16 vCPUs (AMD EPYC).", "RPBE relaxation of whole layers, with the search for lower states, in the DFT code, 4 runs (9 to 11 atoms): 261 to 668 s each on 8 vCPUs (AMD EPYC).", "RPBE relaxation of whole layers from a shifted start, with no symmetry, in the DFT code, 4 runs (9 to 11 atoms): 128 to 506 s each on 8 vCPUs (AMD EPYC, Intel Xeon).", "r²SCAN+rVV10 single point of a clean slab, with the search for lower states, in the DFT code (8 atoms): 186 s on 16 vCPUs (AMD EPYC).", "r²SCAN+rVV10 states of a free atom in the DFT code (1 atoms): 146 s on 8 vCPUs (AMD EPYC).", "PBEsol single point of a clean slab, with the search for lower states, in the DFT code (8 atoms): 90 s on 16 vCPUs (AMD EPYC).", "PBEsol states of a free atom in the DFT code (1 atoms): 24 s on 8 vCPUs (AMD EPYC).", "rev-vdW-DF2 single point of a clean slab, with the search for lower states, in the DFT code (8 atoms): 69 s on 16 vCPUs (AMD EPYC).", "rev-vdW-DF2 states of a free atom in the DFT code (1 atoms): 72 s on 8 vCPUs (AMD EPYC).", "RPBE single point of a clean slab, with the search for lower states, in the DFT code (8 atoms): 120 s on 16 vCPUs (AMD EPYC).", "RPBE states of a free atom in the DFT code (1 atoms): 65 s on 8 vCPUs (AMD EPYC)."]}